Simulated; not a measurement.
{"material": "amorphous Ge₃₂S₆₈", "family": "chalcogenide glasses", "design": {"Ge": 32, "As": 0, "Sb": 0, "Si": 0, "Ga": 0, "chalcogens": {"S": 100}}, "nominal_atomic_percent": {"Ge": 32, "S": 68.0}, "method": "One small cell of this glass, which a learned potential quenched from the melt. r²SCAN-D3 in the DFT code relaxed the atoms without spin, in a cell whose volume the potential had set, and HSE06 was run on the result. A gap lies between a cell's highest filled and lowest empty levels at Γ. The gap without tail states leaves about four orbitals per hundred atoms out of each band. The formation energy is from the elements' crystals, with no correction. The quench is many orders of magnitude faster than any real melt's, and the glass has no hydrogen or pores, so a deposited film may be denser or lighter. This composition may crystallise or unmix when it is really melted. In tests r²SCAN-D3 lowered the potential's resting cells by 20 to 75 meV/atom, so the potential's structures are approximate.", "check_against_measurements": "None of these values has been checked against measurements.", "atoms_in_the_cell": {"Ge": 26, "S": 55}, "shows_crystalline_order": false, "formation_energy_ev_per_atom": -0.263, "r2scan_gap_ev": 1.199, "r2scan_gap_without_tail_states_ev": 2.23, "hse06_gap_ev": 1.772, "hse06_gap_without_tail_states_ev": 2.964, "relaxation": {"converged": true, "steps": 13, "energy_change_ev": -1.107, "largest_force_left_ev_per_angstrom": 0.04}, "structure_from_the_learned_potential": {"cubic_cell_side_angstrom": 13.646, "positions_angstrom": {"Ge": [[9.819, 10.857, 13.048], [9.556, 2.146, 1.483], [9.035, 12.014, 6.824], [9.091, 7.663, 12.789], [11.986, 10.895, 8.239], [0.688, 2.645, 10.043], [13.638, 8.426, 8.818], [5.159, 9.968, 8.97], [6.472, 7.217, 10.83], [12.32, 2.217, 3.61], [11.195, 0.256, 6.501], [0.189, 11.374, 4.715], [3.671, 5.206, 2.747], [5.007, 13.031, 7.904], [4.287, 12.809, 0.335], [2.081, 11.179, 1.582], [2.548, 0.804, 8.735], [0.849, 8.577, 3.385], [6.193, 2.099, 13.59], [12.212, 3.272, 12.622], [11.038, 9.298, 1.874], [3.016, 7.941, 10.453], [0.273, 5.96, 11.187], [7.578, 13.41, 12.782], [6.874, 4.436, 2.233], [0.591, 3.396, 1.714]], "S": [[4.473, 6.247, 10.612], [1.391, 7.728, 11.966], [8.205, 10.593, 0.988], [0.165, 2.07, 13.584], [5.982, 13.023, 5.866], [6.261, 11.963, 9.347], [2.003, 9.86, 4.751], [2.151, 8.026, 8.385], [4.107, 11.799, 2.337], [11.721, 2.305, 5.764], [0.421, 12.258, 2.551], [9.578, 12.828, 12.049], [13.106, 10.203, 10.067], [0.921, 2.033, 3.446], [8.899, 3.756, 2.913], [1.709, 0.79, 10.799], [12.161, 2.792, 10.433], [1.63, 8.988, 1.342], [4.04, 9.822, 10.977], [4.83, 7.005, 1.989], [9.778, 9.316, 11.459], [0.785, 6.403, 3.967], [7.601, 0.765, 1.279], [10.243, 7.345, 1.06], [4.128, 1.418, 0.422], [9.243, 0.436, 7.62], [7.027, 8.632, 9.237], [1.141, 2.298, 7.876], [1.834, 4.409, 10.802], [12.612, 5.453, 12.928], [5.104, 3.562, 3.295], [4.66, 1.483, 8.604], [7.821, 5.439, 10.467], [6.751, 6.653, 2.647], [9.532, 5.839, 11.528], [6.79, 1.425, 11.566], [9.756, 10.651, 8.444], [2.662, 5.942, 4.636], [6.584, 4.264, 0.031], [2.246, 4.749, 1.063], [5.966, 11.863, 12.822], [2.325, 12.08, 13.198], [12.774, 12.972, 7.821], [11.846, 10.651, 0.315], [12.648, 9.18, 6.948], [6.865, 7.911, 12.915], [2.817, 12.436, 7.827], [12.259, 4.166, 2.471], [10.046, 2.812, 13.079], [12.321, 9.177, 3.731], [11.051, 0.768, 2.442], [10.53, 12.244, 5.152], [9.3, 10.438, 2.726], [12.656, 6.501, 9.42], [7.099, 11.292, 5.946]]}}, "structure_relaxed_by_dft": {"cubic_cell_side_angstrom": 13.646, "positions_angstrom": {"Ge": [[9.908, 10.8, 13.207], [9.574, 2.207, 1.459], [9.037, 12.078, 6.848], [8.96, 7.586, 12.714], [11.967, 11.088, 8.31], [0.651, 2.717, 10.009], [0.004, 8.642, 8.773], [5.135, 9.988, 8.668], [6.391, 7.227, 10.655], [12.233, 2.252, 3.66], [11.106, 0.356, 6.588], [0.797, 11.604, 4.953], [3.584, 5.096, 2.942], [5.007, 13.191, 7.752], [4.475, 12.515, 0.321], [2.274, 11.014, 1.65], [2.549, 1.012, 8.531], [0.953, 8.513, 3.484], [6.226, 1.995, 13.53], [12.138, 3.46, 12.601], [11.057, 9.044, 1.894], [3.013, 8.059, 10.355], [0.205, 6.121, 11.066], [7.74, 13.318, 12.659], [6.733, 4.309, 2.309], [0.473, 3.422, 1.82]], "S": [[4.385, 6.289, 10.435], [1.368, 7.831, 11.865], [8.332, 10.499, 1.188], [13.643, 2.211, 13.634], [6.008, 12.999, 5.709], [6.141, 12.114, 9.249], [2.127, 9.728, 4.901], [2.107, 8.136, 8.298], [4.373, 11.505, 2.313], [11.602, 2.392, 5.777], [0.686, 12.106, 2.721], [9.799, 12.805, 12.158], [13.119, 10.385, 10.093], [0.795, 1.931, 3.445], [8.618, 3.397, 3.103], [1.862, 0.965, 10.664], [12.109, 2.714, 10.49], [1.737, 8.848, 1.439], [4.064, 9.889, 10.81], [4.75, 6.74, 1.919], [9.683, 9.358, 11.576], [0.843, 6.389, 4.23], [7.741, 0.717, 1.147], [10.058, 7.21, 1.02], [4.274, 1.122, 0.414], [9.079, 0.559, 7.523], [7.056, 8.662, 9.17], [1.021, 2.488, 7.811], [1.698, 4.494, 10.822], [12.496, 5.647, 12.796], [5.001, 3.434, 3.424], [4.644, 1.707, 8.204], [7.587, 5.308, 10.543], [6.626, 6.489, 2.733], [9.426, 6.005, 11.142], [6.996, 1.418, 11.527], [9.758, 10.766, 8.492], [2.666, 5.725, 4.878], [6.474, 4.151, 0.09], [2.168, 4.718, 1.232], [6.22, 11.708, 12.761], [2.49, 11.85, 13.223], [12.64, 13.226, 8.039], [11.917, 10.514, 0.455], [12.707, 9.484, 6.918], [6.754, 7.739, 12.849], [2.793, 12.634, 7.626], [12.172, 4.242, 2.633], [9.943, 3.281, 13.206], [12.318, 8.568, 3.651], [11.008, 0.813, 2.41], [10.659, 12.301, 5.246], [9.478, 10.277, 2.881], [12.584, 6.74, 9.339], [7.126, 11.312, 5.944]]}}, "run_times": ["a learned potential's quench at 0.5 K/ps in LAMMPS, 4 melts to a run, 4 runs (400 atoms): 4,711 to 4,988 s each on 4 vCPUs (Intel Xeon).", "a learned potential's quench of 6 small cells in LAMMPS (81 atoms): 354 s on 4 vCPUs (AMD EPYC).", "r²SCAN-D3 relaxation, 6 runs (79 to 81 atoms): 91 to 271 s each on 16 vCPUs (AMD EPYC).", "r²SCAN-D3 single point, 6 runs (79 to 81 atoms): 7 to 11 s each on 16 vCPUs (AMD EPYC, Intel Xeon).", "HSE06 single point, 6 runs (79 to 81 atoms): 18 to 64 s each on 16 vCPUs (AMD EPYC, Intel Xeon)."]}